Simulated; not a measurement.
{"reaction": "CoCl2 + HN(CH3)2 → Co(N(CH3)2)Cl + HCl", "what": "Protolysis in the gas: the N(CH3)2 of HN(CH3)2 takes the place of Cl on Co, and that leaves with its H.", "about": "One reaction of two uncharged molecules in the gas. The first is a precursor for atomic layer or chemical vapour deposition, a fragment of one or the product of its earlier exchanges, and the other a co-reactant, etchant, by-product or radical that it may meet. Such reactions run where doses overlap, and are only analogues of those on a surface. The reaction was listed by rule, so the same pair may react faster in another way, and its molecules may never have been made. Each is taken as a monomer, though some, such as BH3 and many of Al's, dimerise. Formulas show which atoms are joined, and no multiple bonds.", "method": {"program": "PySCF 2.15.1, in Gaussian basis sets with density fitting. Elements beyond Kr have scalar-relativistic core potentials, and lighter ones no relativity.", "search": "The learned potential OrbMol-v2 searched each molecule's shapes, conformers and spins. It sought the path from random guesses with the bonds half made, and by drawing the free molecules together, and followed each saddle down on both sides. Isomers of one complex are taken to interconvert freely.", "structures": "The lowest few forms of each molecule and the lowest path's saddles were relaxed in ωB97X-D3(BJ), in def2-TZVP with def2-SVP on C and H. So were that path's intermediates, and the reactants' complex and the deepest one where the potential binds them by over 34 kJ/mol, in one whole spin. That functional also gave the harmonic vibrations (by finite differences), the dipoles, the Mayer bond orders and the Hirshfeld charges, whose free atoms are spherical, spin-restricted Hartree–Fock ones.", "energies": "Single points on those structures in def2-TZVPD, with no counterpoise correction. ωB97M-V is the main method, and each molecule has the spin that is lowest in it. Open shells are unrestricted, and so is a singlet saddle, pair's complex or molecule with a partly filled d shell, where ωB97X-D3(BJ) finds that lower. Those states were tested for stability only in that functional, from which the others start. The d⁰ molecules of Cr, Ru and Os were tested too, unless a doubt says otherwise, but are taken as open shells only where all four functionals prefer that by 8 kJ/mol or more, since exact exchange favours it. Other singlet molecules are restricted and untested. r²SCAN has no exact exchange, and usually puts barriers too low. Spin–orbit coupling is left out, but for the levels of free O, OH and halogen atoms, which are from separate first-order PBE0 runs in our DFT code.", "CCSD(T)": "On restricted Hartree–Fock orbitals with a frozen core, in def2-TZVPP, plus MP2's change on going to def2-QZVPP. It isn't extrapolated to a complete basis. Transition metals' outer s and p shells, and the d shells of Ga to Br and In to I, are correlated in these valence bases with no counterpoise correction, which overbinds their saddles and complexes (by up to 26 kJ/mol, or 39%, in a few tests in MP2).", "thermal_terms": "Ideal gases at 1 bar, of rigid rotors with unscaled harmonic vibrations, each in one conformer. The entropy of modes under about 100 cm⁻¹ is damped by Grimme's formula. All the methods share these terms.", "rates": "Transition-state theory from the free reactants over each saddle, with Eckart's tunnelling. That is in series with their meeting, as hard spheres 5 Å across, and with the products' parting, by detailed balance with such a meeting (or for a single product, with its falling apart at kT/h). They're forward rates, in the limit of high pressure, with any complex in a steady state. An error of 10 kJ/mol changes one eightfold at 300 °C. The shared entropies' error can be tenfold too, and isn't in the spread."}, "known_errors": ["Against measurements on small molecules, ωB97M-V missed three of our five marks. Its reaction enthalpies are off by 7 kJ/mol on average (8%) in 27 cases with no transition metal, which passed, and by 20 (24%) in 14 with one, which missed. Its 16 rates of abstraction are off threefold on average, which passed. Its 12 other rates are off twentyfold, and their changes between like cases by 106%, which missed. The worst are its only two of transition metals: Ti(NMe2)4 with NH3 is ten million times too slow, for no known reason, and Fe(CO)4 with H2, which changes spin, 20,000 times too fast. Its 20 activation energies are off by 7 kJ/mol (42%), which missed. In that order CCSD(T), which lacks that Ti case, is off by 6%, 16%, elevenfold, eightfold and 21%. Four more cases have no calculated rate. Nearly all the rates are of silanes and germanes, and none is of Mo, W, Ru, Rh or Ir, nor of an exchange between centres, a silylation, an addition to an oxo or a transfer of O.", "In 47 random cases with a rate, most of them small, a separate search from other random starts gave one over ten times higher in 1 (2%), by 300,000 times, and over ten times lower in 2.", "DFT refines only the potential's lowest saddle for a stage, unless that fails. "], "molecules": {"CoCl2": {"spin": "quartet", "reacting_bonds": ["Co–Cl 2.09 Å, order 1.13"], "charges_e": ["Co +0.44"], "dipole_D": 0.0, "symmetry_number": 2}, "HN(CH3)2": {"spin": "singlet", "reacting_bonds": ["H–N 1.01 Å, order 0.98"], "dipole_D": 1.07, "symmetry_number": 1}, "Co(N(CH3)2)Cl": {"spin": "quartet", "reacting_bonds": ["Co–N 1.80 Å, order 1.05"], "charges_e": ["Co +0.43"], "dipole_D": 4.46, "symmetry_number": 2}, "HCl": {"spin": "singlet", "reacting_bonds": ["H–Cl 1.28 Å, order 0.99"], "dipole_D": 1.26, "symmetry_number": 1}}, "reaction_enthalpy_at_298_K_kJ_mol": {"ωB97M-V": 87.2, "PW6B95-D3(BJ)": 78.2, "PBE0-D3(BJ)": 74.6, "r²SCAN-D4": 65.3, "CCSD(T)": 78.4, "range": "21.9 kJ/mol, 29% of their mean size", "signs": "agree"}, "of_which_zero_point_kJ_mol": -15.6, "reaction_entropy_at_298_K_J_mol_K": 6.2, "ωB97M-V_reaction_free_energy_at_1_bar_kJ_mol": {"100 °C": 85.0, "200 °C": 84.5, "300 °C": 83.9, "400 °C": 83.2}, "paths": [{"whole_spin": "quartet", "tries": 64, "path": "The lowest found. A lower one may exist.", "stages": [{"no_barrier": "On the potential the free products can fall together into the reactants' complex with no barrier. ωB97X-D3(BJ) single points at 20 places on that approach, from +1 to -241 kJ/mol over those molecules in their lowest spins, show none over 4 kJ/mol, though one between two of them wouldn't show, and that functional and basis tend to bind more than ωB97M-V does."}], "lowest_complexes_found": [{"what": "the reactants' complex", "enthalpy_over_the_free_reactants_at_298_K_kJ_mol": {"ωB97M-V": -132.3, "PW6B95-D3(BJ)": -128.4, "PBE0-D3(BJ)": -134.8, "r²SCAN-D4": -135.5, "range": "7.1 kJ/mol, 5% of their mean size", "signs": "agree"}, "entropy_at_298_K_J_mol_K": -140.6, "parting": ["Co–Cl 2.16 Å, order 0.97", "H–N 1.02 Å, order 0.96"], "forming": ["Co–N 2.07 Å, order 0.45", "H–Cl 3.04 Å, order 0.00"], "charge_on_the_first_reactants_atoms_e": -0.3, "spin_on_them": 2.91}]}], "rates": {"no_saddle": "The methods enter only by the reaction's free energy, so their agreement says nothing of the rate's error.", "°C": [100, 200, 300, 400], "log10_rate_constant_cm3_per_molecule_and_s": {"ωB97M-V": [-21.3, -18.7, -16.9, -15.7], "PW6B95-D3(BJ)": [-20.0, -17.7, -16.1, -15.0], "PBE0-D3(BJ)": [-19.5, -17.3, -15.8, -14.7], "r²SCAN-D4": [-18.2, -16.3, -15.0, -14.0], "CCSD(T)": [-20.1, -17.7, -16.1, -15.0], "range": [3.1, 2.4, 1.9, 1.7]}, "ωB97M-V_log10_chance_per_collision": [-11.9, -9.3, -7.6, -6.4], "ωB97M-V_limited_at_300_°C_by": "the products' parting, so this is only a ceiling, and the need to line up can make the real rate far lower"}, "doubts": ["Some of these results are doubtful; see the notes after them."], "notes_on_the_results": {"doubts": ["At 100 °C and 1 bar a complex's free energy in ωB97M-V is 79 kJ/mol under both the free reactants' and the products'. So once collisions have cooled it the pair can be held there, and the products may come far more slowly than this rate, which counts only free reactants."]}, "run_times": ["search over shapes, conformers and spins, with the learned potential OrbMol-v2, 4 runs (2 to 11 atoms): 10 to 28 s each on 4 vCPUs (AMD EPYC, Intel Xeon).", "ωB97X-D3(BJ) relaxations and vibrations, and single points in four functionals, in PySCF (3 atoms): 1,022 s on 16 vCPUs (AMD EPYC).", "ωB97X-D3(BJ) relaxations and vibrations, and single points in four functionals, in PySCF, 2 runs (2 to 10 atoms): 8 to 95 s each on 4 vCPUs (AMD EPYC).", "ωB97X-D3(BJ) relaxations and vibrations, and single points in four functionals, in PySCF (11 atoms): 1,789 s on 8 vCPUs (AMD EPYC).", "search for a reaction's path, with the learned potential OrbMol-v2 (13 atoms): 240 s on 16 vCPUs (Intel Xeon).", "ωB97X-D3(BJ) single points along a path, in PySCF (13 atoms): 2,850 s on 8 vCPUs (AMD EPYC).", "ωB97X-D3(BJ) relaxation of a complex, its vibrations, and single points in four functionals, in PySCF (13 atoms): 1,631 s on 8 vCPUs (AMD EPYC).", "CCSD(T) in a triple-zeta basis, and MP2 in that and a quadruple-zeta one, in PySCF (3 atoms): 379 s on 8 vCPUs (AMD EPYC).", "CCSD(T) in a triple-zeta basis, and MP2 in that and a quadruple-zeta one, in PySCF, 2 runs (2 to 10 atoms): 4 to 91 s each on 4 vCPUs (AMD EPYC).", "CCSD(T) in a triple-zeta basis, and MP2 in that and a quadruple-zeta one, in PySCF (11 atoms): 4,290 s on 16 vCPUs (AMD EPYC)."]}